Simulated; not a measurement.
{"material": "amorphous Si₉₂Al₈ oxynitride with 33% N", "family": "silicate, aluminate and oxynitride glasses", "design": {"Al": 8, "Mg": 0, "Sr": 0, "La": 0, "Y": 0, "Sc": 0, "Ta": 0, "Ti": 0, "nitrogen": 33}, "nominal_atomic_percent": {"Si": 34.3, "Al": 2.98, "O": 42.02, "N": 20.7}, "method": "One small cell of this glass, which a learned potential quenched from the melt. r²SCAN in the DFT code relaxed the atoms without spin, in a cell whose volume the potential had set, and HSE06 was run on the result. A gap lies between a cell's highest filled and lowest empty levels at Γ, so tail and defect states count. The formation energy is from the elements' crystals and O₂ and N₂ molecules, with no correction. The quench is many orders of magnitude faster than any real melt's, and the glass has no hydrogen or pores, so a deposited film may be denser or lighter. This composition may crystallise, unmix or lose nitrogen when it is really melted.", "check_against_measurements": "None of these values has been checked against measurements.", "atoms_in_the_cell": {"Al": 2, "N": 16, "O": 33, "Si": 27}, "shows_crystalline_order": false, "formation_energy_ev_per_atom": -2.2, "r2scan_gap_ev": 3.19, "hse06_gap_ev": 4.172, "relaxation": {"converged": true, "steps": 6, "energy_change_ev": -0.087, "largest_force_left_ev_per_angstrom": 0.015}, "structure_from_the_learned_potential": {"cubic_cell_side_angstrom": 10.018, "positions_angstrom": {"Al": [[5.384, 8.207, 5.4], [0.058, 2.371, 8.514]], "N": [[7.527, 2.097, 4.588], [0.725, 4.164, 8.404], [2.674, 6.212, 8.276], [9.4, 2.766, 6.779], [6.576, 9.75, 8.955], [9.119, 7.709, 4.723], [3.806, 8.266, 6.278], [2.366, 5.751, 0.699], [4.268, 5.5, 5.973], [5.477, 0.639, 3.517], [0.167, 4.946, 5.311], [7.385, 7.036, 2.447], [1.593, 7.215, 5.969], [4.862, 3.22, 4.299], [5.31, 8.962, 1.274], [0.36, 2.178, 4.279]], "O": [[1.771, 9.574, 7.416], [4.422, 4.536, 9.514], [4.388, 3.094, 7.093], [9.124, 0.29, 5.587], [4.429, 1.783, 1.676], [7.786, 5.076, 0.398], [7.586, 7.299, 9.287], [6.888, 1.205, 1.129], [1.423, 1.426, 9.063], [6.427, 7.114, 6.284], [10.018, 6.389, 9.614], [6.854, 9.396, 5.451], [8.617, 5.45, 7.634], [0.741, 0.389, 2.226], [8.556, 1.852, 9.226], [5.386, 6.096, 1.55], [1.594, 9.048, 0.122], [6.853, 4.674, 5.312], [5.992, 2.45, 9.009], [9.088, 9.412, 10.005], [6.985, 4.193, 2.737], [9.795, 8.09, 2.031], [1.59, 4.129, 2.938], [1.262, 6.571, 3.357], [2.417, 3.561, 5.408], [6.199, 4.849, 7.79], [1.663, 9.668, 4.722], [4.732, 7.359, 9.34], [8.661, 8.626, 7.436], [2.777, 1.583, 3.586], [3.813, 9.897, 9.128], [5.108, 7.813, 3.732], [7.922, 9.59, 3.195]], "Si": [[8.463, 8.858, 5.873], [7.002, 0.51, 4.18], [6.96, 5.5, 1.756], [1.797, 5.553, 2.256], [5.221, 3.694, 8.379], [0.474, 6.612, 4.879], [9.089, 1.908, 5.383], [1.341, 5.549, 9.164], [1.333, 0.881, 3.676], [8.567, 8.071, 3.09], [9.739, 4.416, 6.978], [4.308, 1.903, 3.33], [1.091, 3.699, 4.492], [2.174, 0.009, 8.934], [6.592, 3.532, 4.2], [8.484, 5.963, 9.2], [3.966, 3.822, 5.683], [7.07, 1.366, 9.523], [5.555, 0.565, 1.787], [8.016, 8.811, 8.926], [5.086, 8.954, 9.562], [3.118, 6.678, 6.661], [6.004, 5.589, 6.358], [2.206, 8.845, 6.028], [3.776, 6.042, 9.597], [5.719, 7.591, 2.28], [0.295, 9.296, 1.076]]}}, "structure_relaxed_by_dft": {"cubic_cell_side_angstrom": 10.018, "positions_angstrom": {"Al": [[5.39, 8.198, 5.412], [0.072, 2.356, 8.514]], "N": [[7.529, 2.104, 4.574], [0.75, 4.144, 8.394], [2.674, 6.218, 8.28], [9.352, 2.765, 6.795], [6.585, 9.741, 8.951], [9.131, 7.719, 4.713], [3.815, 8.266, 6.302], [2.374, 5.729, 0.696], [4.288, 5.515, 5.965], [5.475, 0.648, 3.506], [0.159, 4.938, 5.312], [7.369, 7.053, 2.441], [1.608, 7.2, 5.967], [4.86, 3.222, 4.285], [5.28, 8.972, 1.27], [0.366, 2.175, 4.297]], "O": [[1.746, 9.543, 7.426], [4.437, 4.54, 9.505], [4.366, 3.106, 7.084], [9.137, 0.301, 5.576], [4.378, 1.77, 1.683], [7.758, 5.081, 0.396], [7.623, 7.312, 9.306], [6.838, 1.228, 1.112], [1.418, 1.392, 9.088], [6.453, 7.114, 6.289], [0.007, 6.343, 9.663], [6.868, 9.401, 5.451], [8.643, 5.464, 7.65], [0.754, 0.387, 2.233], [8.55, 1.843, 9.217], [5.356, 6.115, 1.579], [1.616, 9.024, 0.142], [6.85, 4.683, 5.285], [5.975, 2.442, 8.985], [9.104, 9.426, 10.015], [6.967, 4.206, 2.727], [9.801, 8.092, 2.034], [1.567, 4.123, 2.915], [1.267, 6.556, 3.356], [2.421, 3.607, 5.391], [6.202, 4.844, 7.77], [1.661, 9.658, 4.734], [4.752, 7.347, 9.328], [8.696, 8.656, 7.44], [2.777, 1.574, 3.637], [3.813, 9.881, 9.11], [5.105, 7.825, 3.742], [7.911, 9.595, 3.174]], "Si": [[8.476, 8.869, 5.873], [6.999, 0.521, 4.173], [6.937, 5.517, 1.754], [1.793, 5.55, 2.239], [5.222, 3.692, 8.359], [0.476, 6.605, 4.892], [9.077, 1.921, 5.391], [1.348, 5.531, 9.16], [1.329, 0.869, 3.69], [8.564, 8.078, 3.076], [9.737, 4.399, 6.994], [4.293, 1.908, 3.331], [1.093, 3.703, 4.483], [2.17, 10.002, 8.939], [6.586, 3.538, 4.181], [8.491, 5.96, 9.215], [3.971, 3.843, 5.673], [7.063, 1.37, 9.517], [5.525, 0.574, 1.785], [8.038, 8.822, 8.933], [5.086, 8.947, 9.552], [3.143, 6.669, 6.659], [6.018, 5.594, 6.347], [2.214, 8.84, 6.039], [3.789, 6.037, 9.595], [5.703, 7.616, 2.285], [0.316, 9.292, 1.078]]}}, "run_times": ["a learned potential's quench at 7 K/ps in LAMMPS, 4 melts to a run, 4 runs (397 to 400 atoms): 4,204 to 4,973 s each on 4 vCPUs (AMD EPYC).", "a learned potential's quench of 6 small cells in LAMMPS (78 atoms): 203 s on 4 vCPUs (AMD EPYC).", "r²SCAN relaxation, 6 runs (78 to 80 atoms): 21 to 48 s each on 16 vCPUs (Intel Xeon).", "r²SCAN single point, 6 runs (78 to 80 atoms): 9 to 20 s each on 16 vCPUs (Intel Xeon).", "HSE06 single point, 6 runs (78 to 80 atoms): 22 to 32 s each on 16 vCPUs (Intel Xeon)."]}